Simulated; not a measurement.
{"series": "Ordered monolayers: R = pentafluorophenyl; bare Au(111); 3.92 molecules per nm²", "what_changes": "the head", "about": "These values are gathered from the members' own records, and the series may have further members that aren't given here. A pair of members is compared in the methods that have both. The methods disagree on it if two put it in opposite orders, each by more than any stated margin, and it's otherwise too close to tell if one is within that margin. Signs are counted likewise. A percentage is null where the mean size is within the margin. Agreement between methods doesn't show that they're right.", "quantities": [{"quantity": "the energy of the equation, per molecule, in eV", "methods_and_checks": ["Plane-wave PAW DFT in VASP 6.6.1, at 0 K with no vibrations. rev-vdW-DF2 relaxed the structures, and r²SCAN+rVV10, optB88-vdW and BEEF-vdW are single points on those. These calculations missed our marks against measured monolayers, as their changes of work function are off by 69 to 87%, mostly too negative, and their energies are unchecked. A second, harder search of 55 random layers found a packing over 0.1 eV lower for 3 of them, by up to 0.3 eV (16%). It moved their changes of work function, which depend strongly on the packing, by about 0.14 eV (12%) on average, and by up to 1.6 eV."], "members": [{"member": "R–COOH → RCOO* + ½ H₂", "rev-vdW-DF2": -0.22, "r²SCAN+rVV10": -0.4, "optB88-vdW": -0.46, "BEEF-vdW": 0.11}, {"member": "R–PO(OH)₂ → RPO₃H* + ½ H₂", "rev-vdW-DF2": -0.79, "r²SCAN+rVV10": -1.04, "optB88-vdW": -1.09, "BEEF-vdW": -0.34}, {"member": "R–SH → RS* + ½ H₂", "note": "This layer is overcrowded: in rev-vdW-DF2 that of 3.43 per nm², at -0.80 eV a molecule, is lower even per area.", "rev-vdW-DF2": -0.65, "r²SCAN+rVV10": -0.87, "optB88-vdW": -0.78, "BEEF-vdW": -0.13}], "agreement": {"margin": 0.1, "all methods": {"on_each_member's_sign": {"agree": 2, "disagree": 1}, "on_each_pair's_order": {"agree": 3, "disagree": 0}}, "r²SCAN+rVV10 against rev-vdW-DF2": {"on_each_member's_sign": {"agree": 3, "disagree": 0}, "on_each_pair's_order": {"agree": 3, "disagree": 0}, "mean_difference": -0.217, "mean_absolute_difference_as_percent_of_the_mean_size": 39.2, "mean_absolute_difference_in_changes_between_members_as_percent_of_their_mean_size": 12.3}, "optB88-vdW against rev-vdW-DF2": {"on_each_member's_sign": {"agree": 3, "disagree": 0}, "on_each_pair's_order": {"agree": 3, "disagree": 0}, "mean_difference": -0.223, "mean_absolute_difference_as_percent_of_the_mean_size": 40.4, "mean_absolute_difference_in_changes_between_members_as_percent_of_their_mean_size": 29.8}, "BEEF-vdW against rev-vdW-DF2": {"on_each_member's_sign": {"agree": 2, "disagree": 1}, "on_each_pair's_order": {"agree": 3, "disagree": 0}, "mean_difference": 0.433, "mean_absolute_difference_as_percent_of_the_mean_size": 78.3, "mean_absolute_difference_in_changes_between_members_as_percent_of_their_mean_size": 33.3}}}, {"quantity": "the change of work function, in eV", "methods_and_checks": ["Plane-wave PAW DFT in VASP 6.6.1, at 0 K with no vibrations. rev-vdW-DF2 relaxed the structures, and r²SCAN+rVV10, optB88-vdW and BEEF-vdW are single points on those. These calculations missed our marks against measured monolayers, as their changes of work function are off by 69 to 87%, mostly too negative, and their energies are unchecked. A second, harder search of 55 random layers found a packing over 0.1 eV lower for 3 of them, by up to 0.3 eV (16%). It moved their changes of work function, which depend strongly on the packing, by about 0.14 eV (12%) on average, and by up to 1.6 eV."], "members": [{"member": "R–COOH → RCOO* + ½ H₂", "rev-vdW-DF2": 0.87, "r²SCAN+rVV10": 0.97, "optB88-vdW": 0.92, "BEEF-vdW": 1.14}, {"member": "R–PO(OH)₂ → RPO₃H* + ½ H₂", "rev-vdW-DF2": 0.57, "r²SCAN+rVV10": 0.68, "optB88-vdW": 0.63, "BEEF-vdW": 0.85}, {"member": "R–SH → RS* + ½ H₂", "note": "This layer is overcrowded: in rev-vdW-DF2 that of 3.43 per nm², at -0.80 eV a molecule, is lower even per area.", "rev-vdW-DF2": 0.32, "r²SCAN+rVV10": 0.38, "optB88-vdW": 0.41, "BEEF-vdW": 0.59}], "agreement": {"margin": 0.3, "all methods": {"on_each_member's_sign": {"agree": 3, "disagree": 0}, "on_each_pair's_order": {"agree": 1, "disagree": 0, "too_close_to_tell": 2}}, "r²SCAN+rVV10 against rev-vdW-DF2": {"on_each_member's_sign": {"agree": 3, "disagree": 0}, "on_each_pair's_order": {"agree": 1, "disagree": 0, "too_close_to_tell": 2}, "mean_difference": 0.09, "mean_absolute_difference_as_percent_of_the_mean_size": 15.3, "mean_absolute_difference_in_changes_between_members_as_percent_of_their_mean_size": 9.1}, "optB88-vdW against rev-vdW-DF2": {"on_each_member's_sign": {"agree": 3, "disagree": 0}, "on_each_pair's_order": {"agree": 1, "disagree": 0, "too_close_to_tell": 2}, "mean_difference": 0.0667, "mean_absolute_difference_as_percent_of_the_mean_size": 11.4, "mean_absolute_difference_in_changes_between_members_as_percent_of_their_mean_size": 7.3}, "BEEF-vdW against rev-vdW-DF2": {"on_each_member's_sign": {"agree": 3, "disagree": 0}, "on_each_pair's_order": {"agree": 1, "disagree": 0, "too_close_to_tell": 2}, "mean_difference": 0.273, "mean_absolute_difference_as_percent_of_the_mean_size": 46.6, "mean_absolute_difference_in_changes_between_members_as_percent_of_their_mean_size": 1.8}}}]}